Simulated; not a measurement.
{"series": "Guests in HfN, between the sites", "what_changes": "the guest", "about": "These values are gathered from the members' own records, and the series may have further members that aren't given here. A pair of members is compared in the methods that have both. The methods disagree on it if two put it in opposite orders, each by more than any stated margin, and it's otherwise too close to tell if one is within that margin. Signs are counted likewise. A percentage is null where the mean size is within the margin. Agreement between methods doesn't show that they're right.", "quantities": [{"quantity": "the solution energy from the guest's element, in eV", "methods_and_checks": ["Calculated in the DFT code at 0 K, at r²SCAN's structures, which began from a learned potential's search. The other methods are single points. These solution energies haven't been checked against measurements."], "members": [{"member": "Li", "r²SCAN": 4.66, "PBEsol": 4.59, "RPBE": 4.6, "optB86b-vdW": 4.54}, {"member": "Be", "note": "In its lowest form the guest has taken a host atom's site, and pushed that atom out.", "r²SCAN": 4.87, "PBEsol": 5.17, "RPBE": 4.61, "optB86b-vdW": 5.08}, {"member": "Na", "r²SCAN": 9.65, "PBEsol": 9.9, "RPBE": 9.74, "optB86b-vdW": 9.66}, {"member": "Mg", "r²SCAN": 9.73, "PBEsol": 9.78, "RPBE": 9.52, "optB86b-vdW": 9.54}, {"member": "Al", "note": "In its lowest form the guest has taken a host atom's site, and pushed that atom out.", "r²SCAN": 9.13, "PBEsol": 9.38, "RPBE": 8.59, "optB86b-vdW": 9.08}, {"member": "Si", "note": "In its lowest form the guest has taken a host atom's site, and pushed that atom out.", "r²SCAN": 7.35, "PBEsol": 7.51, "RPBE": 6.89, "optB86b-vdW": 7.39}, {"member": "Ti", "r²SCAN": 9.24, "PBEsol": 9.15, "RPBE": 8.84, "optB86b-vdW": 8.97}, {"member": "V", "r²SCAN": 8.57, "PBEsol": 8.54, "RPBE": 8.19, "optB86b-vdW": 8.38}, {"member": "Cr", "r²SCAN": 8.5, "PBEsol": 8.18, "RPBE": 7.88, "optB86b-vdW": 8.04}, {"member": "Mn", "r²SCAN": 7.84, "PBEsol": 7.35, "RPBE": 7.16, "optB86b-vdW": 7.24}, {"member": "Fe", "note": "In its lowest form the guest has taken a host atom's site, and pushed that atom out.", "r²SCAN": 7.53, "PBEsol": 6.97, "RPBE": 6.85, "optB86b-vdW": 6.93}, {"member": "Co", "note": "In its lowest form the guest has taken a host atom's site, and pushed that atom out.", "r²SCAN": 6.44, "PBEsol": 6.54, "RPBE": 6.06, "optB86b-vdW": 6.44}, {"member": "Ni", "note": "In its lowest form the guest has taken a host atom's site, and pushed that atom out.", "r²SCAN": 6.08, "PBEsol": 6.45, "RPBE": 5.84, "optB86b-vdW": 6.23}, {"member": "Zn", "note": "In its lowest form the guest has taken a host atom's site, and pushed that atom out.", "r²SCAN": 8.17, "PBEsol": 8.44, "RPBE": 7.92, "optB86b-vdW": 8.27}, {"member": "Ga", "note": "In its lowest form the guest has taken a host atom's site, and pushed that atom out.", "r²SCAN": 8.43, "PBEsol": 8.66, "RPBE": 8.14, "optB86b-vdW": 8.51}, {"member": "Ge", "note": "In its lowest form the guest has taken a host atom's site, and pushed that atom out.", "r²SCAN": 8.58, "PBEsol": 8.68, "RPBE": 8.19, "optB86b-vdW": 8.56}, {"member": "Nb", "r²SCAN": 11.19, "PBEsol": 11.31, "RPBE": 10.61, "optB86b-vdW": 11.06}, {"member": "Mo", "r²SCAN": 10.55, "PBEsol": 10.69, "RPBE": 10.01, "optB86b-vdW": 10.45}, {"member": "Ru", "note": "In its lowest form the guest has taken a host atom's site, and pushed that atom out.", "r²SCAN": 9.14, "PBEsol": 9.52, "RPBE": 8.69, "optB86b-vdW": 9.28}, {"member": "Rh", "note": "In its lowest form the guest has taken a host atom's site, and pushed that atom out.", "r²SCAN": 8.14, "PBEsol": 8.57, "RPBE": 7.73, "optB86b-vdW": 8.29}, {"member": "Pd", "note": "In its lowest form the guest has taken a host atom's site, and pushed that atom out.", "r²SCAN": 8.63, "PBEsol": 8.87, "RPBE": 8.17, "optB86b-vdW": 8.65}, {"member": "Ag", "note": "In its lowest form the guest has taken a host atom's site, and pushed that atom out.", "r²SCAN": 10.94, "PBEsol": 10.93, "RPBE": 10.36, "optB86b-vdW": 10.76}, {"member": "Cd", "note": "In its lowest form the guest has taken a host atom's site, and pushed that atom out.", "r²SCAN": 12.37, "PBEsol": 12.32, "RPBE": 11.81, "optB86b-vdW": 12.14}, {"member": "In", "note": "In its lowest form the guest has taken a host atom's site, and pushed that atom out.", "r²SCAN": 13.03, "PBEsol": 13.06, "RPBE": 12.5, "optB86b-vdW": 12.88}, {"member": "Sn", "note": "In its lowest form the guest has taken a host atom's site, and pushed that atom out.", "r²SCAN": 13.15, "PBEsol": 13.19, "RPBE": 12.47, "optB86b-vdW": 12.97}, {"member": "Sb", "note": "In its lowest form the guest has taken a host atom's site, and pushed that atom out.", "r²SCAN": 12.58, "PBEsol": 12.94, "RPBE": 11.87, "optB86b-vdW": 12.61}, {"member": "Ta", "r²SCAN": 11.63, "PBEsol": 11.82, "RPBE": 11.1, "optB86b-vdW": 11.54}, {"member": "W", "r²SCAN": 11.55, "PBEsol": 11.69, "RPBE": 10.99, "optB86b-vdW": 11.42}, {"member": "Re", "r²SCAN": 10.83, "PBEsol": 11.09, "RPBE": 10.37, "optB86b-vdW": 10.83}, {"member": "Os", "note": "In its lowest form the guest has taken a host atom's site, and pushed that atom out.", "r²SCAN": 10.32, "PBEsol": 10.88, "RPBE": 9.83, "optB86b-vdW": 10.47}, {"member": "Ir", "note": "In its lowest form the guest has taken a host atom's site, and pushed that atom out.", "r²SCAN": 8.84, "PBEsol": 9.42, "RPBE": 8.41, "optB86b-vdW": 9.06}, {"member": "Pt", "note": "In its lowest form the guest has taken a host atom's site, and pushed that atom out.", "r²SCAN": 8.59, "PBEsol": 9.04, "RPBE": 8.14, "optB86b-vdW": 8.75}, {"member": "Au", "note": "In its lowest form the guest has taken a host atom's site, and pushed that atom out.", "r²SCAN": 10.38, "PBEsol": 10.57, "RPBE": 9.82, "optB86b-vdW": 10.35}], "agreement": {"margin": 0.05, "PBEsol against r²SCAN": {"on_each_member's_sign": {"agree": 33, "disagree": 0}, "on_each_pair's_order": {"agree": 504, "disagree": 13, "too_close_to_tell": 11}, "mean_difference": 0.138, "mean_absolute_difference_as_percent_of_the_mean_size": 2.5, "mean_absolute_difference_in_changes_between_members_as_percent_of_their_mean_size": 11.6}, "RPBE against r²SCAN": {"on_each_member's_sign": {"agree": 33, "disagree": 0}, "on_each_pair's_order": {"agree": 508, "disagree": 2, "too_close_to_tell": 18}, "mean_difference": -0.446, "mean_absolute_difference_as_percent_of_the_mean_size": 4.9, "mean_absolute_difference_in_changes_between_members_as_percent_of_their_mean_size": 8.0}, "optB86b-vdW against r²SCAN": {"on_each_member's_sign": {"agree": 33, "disagree": 0}, "on_each_pair's_order": {"agree": 506, "disagree": 12, "too_close_to_tell": 10}, "mean_difference": -0.0685, "mean_absolute_difference_as_percent_of_the_mean_size": 1.7, "mean_absolute_difference_in_changes_between_members_as_percent_of_their_mean_size": 9.2}}}, {"quantity": "the migration barrier as an interstitial, along the easiest direction, in eV", "methods_and_checks": ["Calculated in the DFT code at 0 K, at r²SCAN's structures, which began from a learned potential's search. The other methods are single points. Interstitials' barriers in compounds haven't been checked against measurements."], "members": [{"member": "Li", "r²SCAN": 1.54, "PBEsol": 1.59, "RPBE": 1.45, "optB86b-vdW": 1.56}, {"member": "Be", "note": "In its lowest form the guest has taken a host atom's site, and pushed that atom out.", "r²SCAN": 1.95, "PBEsol": 1.42, "RPBE": 1.82, "optB86b-vdW": 1.43}, {"member": "Na", "r²SCAN": 1.29, "PBEsol": 1.27, "RPBE": 1.11, "optB86b-vdW": 1.26}, {"member": "Mg", "r²SCAN": 1.81, "PBEsol": 1.8, "RPBE": 1.6, "optB86b-vdW": 1.77}, {"member": "Al", "note": "In its lowest form the guest has taken a host atom's site, and pushed that atom out.", "r²SCAN": 2.36, "PBEsol": 2.02, "RPBE": 2.25, "optB86b-vdW": 2.07}, {"member": "Si", "note": "In its lowest form the guest has taken a host atom's site, and pushed that atom out.", "r²SCAN": 3.34, "PBEsol": 3.16, "RPBE": 3.05, "optB86b-vdW": 3.11}, {"member": "Ti", "r²SCAN": 0.82, "PBEsol": 0.68, "RPBE": 0.76, "optB86b-vdW": 0.72}, {"member": "V", "r²SCAN": 0.88, "PBEsol": 0.8, "RPBE": 0.86, "optB86b-vdW": 0.8}, {"member": "Cr", "r²SCAN": 0.75, "PBEsol": 0.94, "RPBE": 0.88, "optB86b-vdW": 0.92}, {"member": "Mn", "r²SCAN": 0.58, "PBEsol": 0.69, "RPBE": 0.71, "optB86b-vdW": 0.72}, {"member": "Fe", "note": "In its lowest form the guest has taken a host atom's site, and pushed that atom out.", "r²SCAN": 0.21, "PBEsol": 0.32, "RPBE": 0.2, "optB86b-vdW": 0.22}, {"member": "Co", "note": "In its lowest form the guest has taken a host atom's site, and pushed that atom out.", "r²SCAN": 0.55, "PBEsol": 0.19, "RPBE": 0.53, "optB86b-vdW": 0.22}, {"member": "Ni", "note": "In its lowest form the guest has taken a host atom's site, and pushed that atom out.", "r²SCAN": 0.89, "PBEsol": 0.52, "RPBE": 0.88, "optB86b-vdW": 0.64}, {"member": "Zn", "note": "In its lowest form the guest has taken a host atom's site, and pushed that atom out.", "r²SCAN": 2.88, "PBEsol": 2.54, "RPBE": 2.75, "optB86b-vdW": 2.61}, {"member": "Ga", "note": "In its lowest form the guest has taken a host atom's site, and pushed that atom out. Its own record lists a doubt.", "r²SCAN": 3.6, "PBEsol": 3.47, "RPBE": 3.3, "optB86b-vdW": 3.4}, {"member": "Ge", "note": "In its lowest form the guest has taken a host atom's site, and pushed that atom out.", "r²SCAN": 3.39, "PBEsol": 3.35, "RPBE": 3.1, "optB86b-vdW": 3.25}, {"member": "Nb", "r²SCAN": 1.66, "PBEsol": 1.42, "RPBE": 1.48, "optB86b-vdW": 1.46}, {"member": "Mo", "r²SCAN": 1.51, "PBEsol": 1.53, "RPBE": 1.39, "optB86b-vdW": 1.46}, {"member": "Ru", "note": "In its lowest form the guest has taken a host atom's site, and pushed that atom out. Its own record lists a doubt.", "r²SCAN": 0.33, "PBEsol": 0.32, "RPBE": 0.34, "optB86b-vdW": 0.27}, {"member": "Rh", "note": "In its lowest form the guest has taken a host atom's site, and pushed that atom out.", "r²SCAN": 0.94, "PBEsol": 0.73, "RPBE": 0.93, "optB86b-vdW": 0.83}, {"member": "Pd", "note": "In its lowest form the guest has taken a host atom's site, and pushed that atom out.", "r²SCAN": 1.2, "PBEsol": 1.05, "RPBE": 1.2, "optB86b-vdW": 1.14}, {"member": "Ag", "note": "In its lowest form the guest has taken a host atom's site, and pushed that atom out.", "r²SCAN": 1.94, "PBEsol": 1.81, "RPBE": 1.91, "optB86b-vdW": 1.86}, {"member": "Cd", "note": "In its lowest form the guest has taken a host atom's site, and pushed that atom out.", "r²SCAN": 2.73, "PBEsol": 2.64, "RPBE": 2.66, "optB86b-vdW": 2.66}, {"member": "In", "note": "In its lowest form the guest has taken a host atom's site, and pushed that atom out.", "r²SCAN": 3.29, "PBEsol": 3.16, "RPBE": 3.06, "optB86b-vdW": 3.15}, {"member": "Sn", "note": "In its lowest form the guest has taken a host atom's site, and pushed that atom out.", "r²SCAN": 3.2, "PBEsol": 3.26, "RPBE": 2.94, "optB86b-vdW": 3.19}, {"member": "Sb", "note": "In its lowest form the guest has taken a host atom's site, and pushed that atom out.", "r²SCAN": 3.69, "PBEsol": 3.38, "RPBE": 3.44, "optB86b-vdW": 3.45}, {"member": "Ta", "r²SCAN": 1.82, "PBEsol": 1.5, "RPBE": 1.61, "optB86b-vdW": 1.56}, {"member": "W", "r²SCAN": 1.83, "PBEsol": 1.8, "RPBE": 1.66, "optB86b-vdW": 1.73}, {"member": "Re", "r²SCAN": 1.18, "PBEsol": 1.23, "RPBE": 1.04, "optB86b-vdW": 1.13}, {"member": "Os", "note": "In its lowest form the guest has taken a host atom's site, and pushed that atom out.", "r²SCAN": 0.69, "PBEsol": 0.52, "RPBE": 0.63, "optB86b-vdW": 0.57}, {"member": "Ir", "note": "In its lowest form the guest has taken a host atom's site, and pushed that atom out.", "r²SCAN": 1.63, "PBEsol": 1.28, "RPBE": 1.54, "optB86b-vdW": 1.41}, {"member": "Pt", "note": "In its lowest form the guest has taken a host atom's site, and pushed that atom out.", "r²SCAN": 2.42, "PBEsol": 2.15, "RPBE": 2.24, "optB86b-vdW": 2.24}, {"member": "Au", "note": "In its lowest form the guest has taken a host atom's site, and pushed that atom out.", "r²SCAN": 2.86, "PBEsol": 2.58, "RPBE": 2.67, "optB86b-vdW": 2.67}], "agreement": {"margin": 0.05, "PBEsol against r²SCAN": {"on_each_member's_sign": {"agree": 33, "disagree": 0}, "on_each_pair's_order": {"agree": 477, "disagree": 25, "too_close_to_tell": 26}, "mean_difference": -0.141, "mean_absolute_difference_as_percent_of_the_mean_size": 9.7, "mean_absolute_difference_in_changes_between_members_as_percent_of_their_mean_size": 16.5}, "RPBE against r²SCAN": {"on_each_member's_sign": {"agree": 33, "disagree": 0}, "on_each_pair's_order": {"agree": 504, "disagree": 3, "too_close_to_tell": 21}, "mean_difference": -0.114, "mean_absolute_difference_as_percent_of_the_mean_size": 7.2, "mean_absolute_difference_in_changes_between_members_as_percent_of_their_mean_size": 10.8}, "optB86b-vdW against r²SCAN": {"on_each_member's_sign": {"agree": 33, "disagree": 0}, "on_each_pair's_order": {"agree": 486, "disagree": 14, "too_close_to_tell": 28}, "mean_difference": -0.13, "mean_absolute_difference_as_percent_of_the_mean_size": 8.3, "mean_absolute_difference_in_changes_between_members_as_percent_of_their_mean_size": 12.5}}}]}